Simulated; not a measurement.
{"series": "Adsorption of the chlorosilanes on fluorinated α-Al₂O₃(0001), with 5.1 terminal F and 5.1 bridging F per nm²", "what_changes": "the number of Cl", "about": "These values are gathered from the members' own records, and the series may have further members that aren't given here. A pair of members is compared in the methods that have both. The methods disagree on it if two put it in opposite orders, each by more than any stated margin, and it's otherwise too close to tell if one is within that margin. Signs are counted likewise. A percentage is null where the mean size is within the margin. Agreement between methods doesn't show that they're right.", "quantities": [{"quantity": "adsorption energy, in eV", "methods_and_checks": ["Plane-wave PAW DFT, with one adsorbate in a periodic slab's cell. A learned potential proposed the poses, r²SCAN+rVV10 relaxed the best, and the other functionals took its lowest structure, which they relaxed again on metals and left as it was elsewhere, so another form may be lower in them. Each value is for the lowest structure found in which the adsorbate stays whole, counted from the clean slab and the free adsorbate, and is negative for binding. A member that reacted in every start, or in effect in its lowest structure, is missing. Reactions weren't searched for and no barrier was calculated, so a member with no remark on a lower product may be only metastable too. Members can also differ in their cell, as each one's coverage shows, and unlike surfaces in their slab's thickness and in how fully they're ended."], "members": [{"member": "SiH4", "note": "0.7 per nm²; no bond to the surface; its class is unchecked against measurements", "r²SCAN+rVV10": -0.33, "rev-vdW-DF2": -0.25, "RPBE-D3": -0.25, "HSE06-D3": -0.35, "ωB97M-V": -0.35}, {"member": "SiH2Cl2", "note": "0.7 per nm²; Cl bonded to the surface's Al at 2.49 Å; the search also met a lower product of a reaction, at -1.02 eV in r²SCAN+rVV10; its class is unchecked against measurements", "r²SCAN+rVV10": -0.49, "rev-vdW-DF2": -0.37, "RPBE-D3": -0.26, "HSE06-D3": -0.5, "ωB97M-V": -0.52}, {"member": "SiCl4", "note": "0.7 per nm²; no bond to the surface; its class is unchecked against measurements", "r²SCAN+rVV10": -0.4, "rev-vdW-DF2": -0.24, "RPBE-D3": -0.22, "HSE06-D3": -0.42, "ωB97M-V": -0.41}], "agreement": {"margin": 0.05, "all methods": {"on_each_member's_sign": {"agree": 3, "disagree": 0}, "on_each_pair's_order": {"agree": 0, "disagree": 0, "too_close_to_tell": 3}}, "rev-vdW-DF2 against r²SCAN+rVV10": {"on_each_member's_sign": {"agree": 3, "disagree": 0}, "on_each_pair's_order": {"agree": 2, "disagree": 0, "too_close_to_tell": 1}, "mean_difference": 0.12, "mean_absolute_difference_as_percent_of_the_mean_size": 29.5, "mean_absolute_difference_in_changes_between_members_as_percent_of_their_mean_size": 50.0}, "RPBE-D3 against r²SCAN+rVV10": {"on_each_member's_sign": {"agree": 3, "disagree": 0}, "on_each_pair's_order": {"agree": 0, "disagree": 0, "too_close_to_tell": 3}, "mean_difference": 0.163, "mean_absolute_difference_as_percent_of_the_mean_size": 40.2, "mean_absolute_difference_in_changes_between_members_as_percent_of_their_mean_size": 93.8}, "HSE06-D3 against r²SCAN+rVV10": {"on_each_member's_sign": {"agree": 3, "disagree": 0}, "on_each_pair's_order": {"agree": 3, "disagree": 0}, "mean_difference": -0.0167, "mean_absolute_difference_as_percent_of_the_mean_size": 4.1, "mean_absolute_difference_in_changes_between_members_as_percent_of_their_mean_size": 6.2}, "ωB97M-V against r²SCAN+rVV10": {"on_each_member's_sign": {"agree": 3, "disagree": 0}, "on_each_pair's_order": {"agree": 3, "disagree": 0}, "mean_difference": -0.02, "mean_absolute_difference_as_percent_of_the_mean_size": 4.9, "mean_absolute_difference_in_changes_between_members_as_percent_of_their_mean_size": 12.5}}}]}